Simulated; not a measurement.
{"series": "Single impacts of Ar on a free monolayer of h-BN, along the normal, aimed at point 2 of an evenly scattered sequence", "what_changes": "the impact's energy", "about": "These values are gathered from the members' own records, and the series may have further members that aren't given here. A pair of members is compared in the methods that have both. The methods disagree on it if two put it in opposite orders, each by more than any stated margin, and it's otherwise too close to tell if one is within that margin. Signs are counted likewise. A percentage is null where the mean size is within the margin. Agreement between methods doesn't show that they're right.", "quantities": [{"quantity": "the share of its energy that the projectile takes away, in %", "methods_and_checks": ["Each value is from one trajectory of a neutral atom into a slab at rest, by Born–Oppenheimer dynamics in VASP in the functional that is named. It hasn't been checked against measurements. The periodic cells are small, which can change what leaves and the damage. Such cells were tested against much larger ones with Ar, on a learned potential. Where either cell lost an atom off its top, both lost as many in about 70%. The counts of broken bonds differed by 28% of their mean. Bonds are judged by distance."], "members": [{"member": "25 eV", "note": "In r²SCAN: The Ar is reflected, and keeps 2.65 eV (10.6% of its energy). Nothing else leaves within 376 fs. No bond is left broken or new.", "r²SCAN": 10.6}, {"member": "50 eV", "note": "In r²SCAN: The Ar goes right through the slab, and keeps 7.37 eV (14.7% of its energy). Knocked out through the back: N. Once relaxed, the slab's remaining atoms are within 0.4 Å of their places, and no bond between them is broken or new. Its own record lists a doubt.", "r²SCAN": 14.7}]}, {"quantity": "the greatest kinetic energy of any of the slab's atoms, in eV", "methods_and_checks": ["Each value is from one trajectory of a neutral atom into a slab at rest, by Born–Oppenheimer dynamics in VASP in the functional that is named. It hasn't been checked against measurements."], "members": [{"member": "25 eV", "r²SCAN": 10.92}, {"member": "50 eV", "note": "Its own record lists a doubt.", "r²SCAN": 23.24}]}, {"quantity": "the potential energy at the step with the greatest force on the projectile, in eV", "methods_and_checks": ["Single points in VASP on structures from one r²SCAN trajectory for each member, counted from the slab at rest and the projectile far away. All the methods share those structures, and what an impact leaves is partly chance, so their agreement doesn't make a jump between members a trend. No such energy has been checked against a measurement."], "members": [{"member": "25 eV", "r²SCAN": 10.11, "r²SCAN+rVV10": 9.97, "PBEsol": 9.42, "RPBE": 10.37}, {"member": "50 eV", "note": "Its own record lists a doubt.", "r²SCAN": 17.49, "r²SCAN+rVV10": 17.33, "PBEsol": 16.49, "RPBE": 17.61}], "agreement": {"margin": 0.2, "all methods": {"on_each_member's_sign": {"agree": 2, "disagree": 0}, "on_each_pair's_order": {"agree": 1, "disagree": 0}}, "r²SCAN+rVV10 against r²SCAN": {"on_each_member's_sign": {"agree": 2, "disagree": 0}, "on_each_pair's_order": {"agree": 1, "disagree": 0}, "mean_difference": -0.15, "mean_absolute_difference_as_percent_of_the_mean_size": 1.1, "mean_absolute_difference_in_changes_between_members_as_percent_of_their_mean_size": 0.3}, "PBEsol against r²SCAN": {"on_each_member's_sign": {"agree": 2, "disagree": 0}, "on_each_pair's_order": {"agree": 1, "disagree": 0}, "mean_difference": -0.845, "mean_absolute_difference_as_percent_of_the_mean_size": 6.1, "mean_absolute_difference_in_changes_between_members_as_percent_of_their_mean_size": 4.2}, "RPBE against r²SCAN": {"on_each_member's_sign": {"agree": 2, "disagree": 0}, "on_each_pair's_order": {"agree": 1, "disagree": 0}, "mean_difference": 0.19, "mean_absolute_difference_as_percent_of_the_mean_size": 1.4, "mean_absolute_difference_in_changes_between_members_as_percent_of_their_mean_size": 1.9}}}]}